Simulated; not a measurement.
{"material": "P6₃/mmc MoSe₂(0001) on C2/c Y₂SiO₅(20-1)", "family": "junctions of semiconductors and insulators", "design": {"substrate": "Y2SiO5", "film": "MoSe2", "fit": 1}, "method": "One abrupt interface between two stoichiometric slabs in vacuum, at 0 K, with the film strained to the substrate. Indices are on the axes of each space group's standard setting. Each crystal was relaxed beforehand in r²SCAN+rVV10 in VASP. The learned potential PET-MAD ranked its faces and endings, and with D3 chose the arrangement, and but for magnetic metals and some other magnets set the film's thinning and inner displacements and each slab's far face, which DFT holds as they are. r²SCAN+rVV10 in our DFT code (PAW, 480 eV, dipole correction) relaxed up to 6 Å on each side of the interface, and the same atoms of each slab alone, for up to three pairs of endings. The values are those of the pair with the highest work of separation less the cost of its two cuts, which is the potential's less what the bare slabs gain in DFT. Band edges are those of the unstrained bulk crystals in HSE06, plus any spin–orbit shift from r²SCAN in VASP, lined up by the atoms' potentials in each slab's middle, and followed to the interface along any field there.", "check_against_measurements": {"summary": "The valence offsets were compared with published measurements on 103 pairs, whatever face was measured, and the conduction offsets on 40, many of them derived from measured gaps. They were 0.91 and 0.93 eV off (root mean square). Half of the valence offsets were within 0.38 eV, but 19 missed by over 1 eV, and the worst by 3.9 eV. Sorted afterwards, those with a face that is said to be made neutral by a partly filled plane, or with a warning of a field, did no better than predicting no change, and those with a gap of over 6 eV were about 1.2 eV off. The work and the dipole are unchecked. About a fifth of the library was added after this comparison: most of its magnets, ordered alloys and semimetals, every crystal of over 24 atoms, and those with Pr, Nd or a noble gas.", "properties": {"valence offset": {"bar": "missed, with a mean error in a change of 0.92 eV, against a bar of 0.35 and 1.76 for predicting no change", "least_change_taken_as_resolved": "0.95 eV"}, "conduction offset": {"bar": "missed, with a mean error in a change of 0.70 eV, against a bar of 0.35 and 1.42 for predicting no change", "least_change_taken_as_resolved": "0.95 eV"}}}, "known_limit": "Our DFT code often warns that a k-mesh, which is shifted off Γ, lacks the crystal's symmetry. For 107 bulk crystals with that warning, the HSE06 gaps were within 0.1 eV of VASP's. Its effect on the slabs is untested.", "warnings": ["Only those faces of Y₂SiO₅ that have small cells were tried, so it may have one of lower energy.", "Nothing tests how far the two crystals would react in time, or whether this interface could be grown. Other faces, endings or oxygen contents can give very different values."], "caution": "Some of these results are doubtful; see the notes after them.", "substrate": {"formula": "Y2SiO5", "space_group": "C2/c", "lattice_lengths_A": [14.412, 6.704, 10.377], "face": "(20-1)", "cells_in_the_ending": 1, "outer_planes_before_relaxing": "O, YO at 1.0 Å, YSiO₂ at 1.5 Å, O at 1.6 Å", "on_the_relaxed_bare_face": "each element's outermost atom lies at a depth of 0.0 Å for O, 0.9 Å for Y and 1.1 Å for Si", "hse06_gap_eV": 6.56, "r2scan_rvv10_gap_without_spin_orbit_coupling_eV": 5.42, "spin_orbit_coupling_included": true, "bare_ionisation_energy_eV": 7.45, "bare_electron_affinity_eV": 0.89}, "film": {"formula": "MoSe2", "space_group": "P6_3/mmc", "lattice_lengths_A": [3.31, 3.31, 13.126], "face": "(0001)", "cells_in_the_ending": 1, "outer_planes_before_relaxing": "Se, Mo at 1.7 Å", "on_the_relaxed_bare_face": "each element's outermost atom lies at a depth of 0.0 Å for Se and 1.6 Å for Mo", "note": "The lattice lengths are the unstrained crystal's, and the bare levels the strained film's.", "hse06_gap_eV": 1.4, "r2scan_rvv10_gap_without_spin_orbit_coupling_eV": 1.0, "spin_orbit_coupling_included": true, "bare_ionisation_energy_eV": 5.51, "bare_electron_affinity_eV": 4.11}, "fit": "12 cells of MoSe₂(0001) on 2 of Y₂SiO₅(20-1), with [11-20] along [010], in 119.8 Å² and 336 atoms; the film is strained by +3.9% and +1.3% in the plane and −1.0% along its normal", "values": {"valence_offset_eV": 1.8, "conduction_offset_eV": -3.35, "work_of_separation_J_per_m2": 0.38, "shortest_distance_across_A": 2.75, "interface_dipole_eV": -0.14, "alignment": "straddling (type I), with the lower conduction edge in MoSe₂ and the higher valence edge in MoSe₂"}, "standard_errors": {}, "definitions": {"valence_offset_eV": "The film's valence edge less the substrate's.", "conduction_offset_eV": "The film's conduction edge less the substrate's.", "work_of_separation_J_per_m2": "The energy to part the interface into two relaxed slabs, with the film still strained.", "shortest_distance_across_A": "The shortest distance between an atom of the substrate and one of the film.", "interface_dipole_eV": "How far joining raises the film's levels against the substrate's, from where a common vacuum level puts them."}, "search": ["the learned potential PET-MAD, with D3's dispersion, relaxed 32 placings, and has a work of separation of 0.47 J/m² for this one", "Y₂SiO₅ ends, before relaxing and in one cell of its face, in O, YO at 1.0 Å, YSiO₂ at 1.5 Å, O at 1.6 Å", "MoSe₂ ends, before relaxing and in one cell of its face, in Se, Mo at 1.7 Å"], "other_endings": [], "bonding": "shortest distance across 2.75 Å (Se–O, the film's atom first); contacts within 1.17 times their covalent radii and 0.7 Å of both atoms' shortest: Se–Y 2.5 per nm² at 3.15–3.37 Å", "structure": {"cell_A": [[6.704, 0.0, 0.0], [0.0, 17.875, 0.0], [0.0, 0.0, 60.48]], "symbols": "O O Y O Si Y O O O O Y Si O Y O O O O Y O Si Y O O O O Y Si O Y O O O O Y O Si Y O O O O Y Si O Y O O O O Y O Si Y O O O O Y Si O Y O O O O Y O Si Y O O O O Y Si O Y O O O O Y O Si Y O O O O Y Si O Y O O O O Y O Si Y O O O O Y Si O Y O O O O Y O Si Y O O O O Y Si O Y O O O O Y O Si Y O O O O Y Si O Y O O O O Y O Si Y O O O O Y Si O Y O O O O Y O Si Y O O O O Y Si O Y O O O O Y O Si Y O O O O Y Si O Y O O Se Mo Se Se Mo Se Se Mo Se Se Mo Se Se Mo Se Se Mo Se Se Mo Se Se Mo Se Se Mo Se Se Mo Se Se Mo Se Se Mo Se Se Mo Se Se Mo Se Se Mo Se Se Mo Se Se Mo Se Se Mo Se Se Mo Se Se Mo Se Se Mo Se Se Mo Se Se Mo Se Se Mo Se Se Mo Se Se Mo Se Se Mo Se Se Mo Se Se Mo Se Se Mo Se Se Mo Se Se Mo Se Se Mo Se Se Mo Se Se Mo Se Se Mo Se Se Mo Se Se Mo Se Se Mo Se Se Mo Se Se Mo Se Se Mo Se Se Mo Se Se Mo Se Se Mo Se Se Mo Se Se Mo Se Se Mo Se", "substrate_atoms": 192, "positions_from_the_learned_potential_A": [[3.13, 0.92, 7.43], [0.35, 5.81, 7.99], [4.96, 5.24, 8.37], [4.93, 7.51, 8.39], [2.76, 1.95, 8.59], [0.36, 7.99, 8.56], [2.53, 8.72, 8.81], [3.58, 3.39, 8.47], [3.18, 6.13, 9.4], [3.43, 1.19, 9.92], [5.62, 1.94, 9.45], [3.66, 7.71, 9.38], [1.22, 2.35, 9.06], [1.45, 4.76, 9.54], [5.94, 4.15, 9.92], [0.81, 6.86, 10.54], [4.19, 8.21, 10.82], [6.09, 1.83, 11.49], [1.71, 1.26, 11.63], [1.45, 3.86, 11.81], [0.59, 7.22, 12.09], [5.89, 4.04, 12.16], [3.84, 4.97, 12.26], [6.63, 8.68, 12.37], [3.36, 2.42, 12.71], [6.27, 6.15, 12.74], [4.2, 7.12, 12.83], [2.74, 3.92, 12.85], [1.94, 7.29, 13.04], [5.06, 0.92, 13.24], [0.65, 0.38, 13.44], [5.72, 2.97, 14.11], [2.37, 4.36, 14.36], [4.0, 6.96, 15.02], [1.71, 6.41, 15.23], [5.29, 0.04, 15.42], [6.09, 3.41, 15.62], [0.85, 0.22, 15.63], [2.91, 1.18, 15.72], [0.01, 4.91, 15.75], [6.7, 7.56, 16.25], [0.44, 2.36, 16.28], [2.5, 3.32, 16.37], [3.96, 0.13, 16.39], [4.77, 3.5, 16.58], [4.99, 6.06, 16.77], [2.7, 5.52, 16.98], [4.33, 8.11, 17.65], [4.33, 0.57, 17.9], [2.7, 3.16, 18.56], [4.99, 2.62, 18.77], [4.77, 5.18, 18.96], [3.96, 8.55, 19.16], [2.5, 5.36, 19.17], [0.44, 6.33, 19.26], [6.7, 1.12, 19.29], [0.01, 3.77, 19.79], [2.91, 7.5, 19.82], [0.85, 8.47, 19.91], [6.09, 5.27, 19.93], [5.29, 8.64, 20.12], [1.71, 2.27, 20.31], [4.0, 1.73, 20.52], [2.37, 4.32, 21.19], [5.72, 5.71, 21.43], [0.65, 8.31, 22.1], [5.06, 7.76, 22.31], [1.94, 1.39, 22.5], [2.76, 4.75, 22.7], [4.23, 1.54, 22.7], [6.3, 2.58, 22.67], [3.36, 6.26, 22.77], [3.24, 8.97, 23.13], [3.86, 3.71, 23.29], [5.91, 4.65, 23.4], [0.57, 1.49, 23.39], [1.48, 4.84, 23.74], [1.71, 7.42, 23.89], [6.1, 6.86, 24.06], [4.2, 0.46, 24.71], [0.75, 1.87, 24.94], [5.93, 4.56, 25.65], [1.45, 3.94, 26.0], [1.21, 6.42, 26.45], [3.65, 0.97, 26.15], [5.64, 6.76, 26.11], [3.44, 7.48, 25.54], [3.16, 2.54, 26.13], [3.48, 5.24, 26.97], [5.91, 8.93, 26.72], [0.36, 0.72, 26.91], [2.76, 6.72, 26.86], [4.92, 1.18, 27.13], [4.92, 3.44, 27.22], [0.34, 2.85, 27.49], [3.27, 7.72, 28.01], [6.48, 9.86, 7.43], [3.7, 14.74, 7.99], [1.61, 14.17, 8.37], [1.58, 16.45, 8.39], [6.11, 10.89, 8.59], [3.71, 16.93, 8.56], [5.88, 17.66, 8.81], [0.23, 12.32, 8.47], [6.53, 15.07, 9.4], [0.08, 10.12, 9.92], [2.27, 10.87, 9.45], [0.31, 16.64, 9.38], [4.58, 11.28, 9.06], [4.8, 13.7, 9.54], [2.59, 13.08, 9.92], [4.16, 15.8, 10.54], [0.84, 17.15, 10.82], [2.74, 10.77, 11.49], [5.07, 10.2, 11.63], [4.8, 12.8, 11.81], [3.94, 16.16, 12.09], [2.54, 12.97, 12.16], [0.49, 13.9, 12.26], [3.28, 17.62, 12.37], [0.01, 11.36, 12.71], [2.91, 15.09, 12.74], [0.85, 16.05, 12.83], [6.09, 12.86, 12.85], [5.29, 16.23, 13.04], [1.71, 9.86, 13.24], [4.0, 9.31, 13.44], [2.37, 11.91, 14.11], [5.72, 13.3, 14.36], [0.65, 15.89, 15.02], [5.06, 15.35, 15.23], [1.94, 8.98, 15.42], [2.74, 12.34, 15.62], [4.2, 9.15, 15.63], [6.27, 10.12, 15.72], [3.36, 13.85, 15.75], [3.34, 16.5, 16.25], [3.79, 11.29, 16.28], [5.86, 12.26, 16.37], [0.61, 9.07, 16.39], [1.41, 12.44, 16.58], [1.64, 15.0, 16.77], [6.06, 14.46, 16.98], [0.98, 17.05, 17.65], [0.98, 9.51, 17.9], [6.06, 12.1, 18.56], [1.64, 11.56, 18.77], [1.41, 14.12, 18.96], [0.61, 17.49, 19.16], [5.86, 14.3, 19.17], [3.79, 15.26, 19.26], [3.34, 10.05, 19.29], [3.36, 12.71, 19.79], [6.27, 16.44, 19.82], [4.2, 17.4, 19.91], [2.74, 14.21, 19.93], [1.94, 17.58, 20.12], [5.06, 11.21, 20.31], [0.65, 10.66, 20.52], [5.72, 13.26, 21.19], [2.37, 14.65, 21.43], [4.0, 17.24, 22.1], [1.71, 16.7, 22.31], [5.29, 10.33, 22.5], [6.12, 13.69, 22.69], [0.88, 10.48, 22.7], [2.95, 11.5, 22.68], [0.01, 15.2, 22.77], [6.59, 0.04, 23.12], [0.51, 12.65, 23.29], [2.56, 13.58, 23.39], [3.93, 10.42, 23.4], [4.83, 13.76, 23.73], [5.06, 16.36, 23.88], [2.74, 15.77, 24.05], [0.87, 9.43, 24.72], [4.15, 10.8, 24.95], [2.6, 13.46, 25.63], [4.82, 12.85, 25.97], [4.6, 15.25, 26.42], [0.35, 9.94, 26.17], [2.29, 15.65, 26.1], [0.1, 16.45, 25.58], [6.58, 11.51, 26.16], [0.31, 14.31, 27.06], [2.52, 17.82, 26.7], [3.76, 9.66, 26.94], [6.11, 15.68, 26.89], [1.63, 10.1, 27.16], [1.65, 12.39, 27.26], [3.76, 11.8, 27.51], [6.35, 16.76, 28.04], [0.51, 17.51, 53.05], [2.19, 0.63, 51.42], [0.51, 17.51, 49.8], [2.18, 0.65, 46.56], [0.51, 17.53, 44.93], [2.18, 0.66, 43.3], [0.51, 17.53, 40.07], [2.18, 0.65, 38.44], [0.51, 17.53, 36.8], [2.21, 0.69, 33.59], [0.54, 17.56, 31.97], [2.2, 0.69, 30.33], [2.19, 2.61, 53.05], [3.86, 3.61, 51.42], [2.19, 2.61, 49.8], [3.86, 3.63, 46.56], [2.18, 2.63, 44.93], [3.86, 3.63, 43.3], [2.18, 2.63, 40.07], [3.86, 3.63, 38.44], [2.18, 2.63, 36.8], [3.87, 3.68, 33.59], [2.2, 2.66, 31.97], [3.89, 3.66, 30.34], [3.86, 17.51, 53.05], [5.54, 0.63, 51.42], [3.86, 17.51, 49.8], [5.54, 0.65, 46.56], [3.86, 17.53, 44.93], [5.54, 0.66, 43.3], [3.86, 17.53, 40.07], [5.54, 0.65, 38.44], [3.86, 17.53, 36.8], [5.56, 0.68, 33.6], [3.89, 17.57, 31.95], [5.57, 0.7, 30.35], [5.54, 2.61, 53.05], [0.51, 3.61, 51.42], [5.54, 2.61, 49.8], [0.51, 3.63, 46.56], [5.54, 2.63, 44.93], [0.51, 3.63, 43.3], [5.53, 2.63, 40.07], [0.51, 3.63, 38.44], [5.53, 2.63, 36.8], [0.54, 3.66, 33.62], [5.57, 2.67, 31.98], [0.53, 3.69, 30.38], [0.51, 5.59, 53.05], [2.19, 6.59, 51.42], [0.51, 5.59, 49.8], [2.18, 6.61, 46.56], [0.51, 5.61, 44.93], [2.18, 6.61, 43.3], [0.51, 5.61, 40.07], [2.18, 6.61, 38.44], [0.51, 5.61, 36.8], [2.21, 6.66, 33.59], [0.51, 5.65, 32.0], [2.17, 6.62, 30.36], [2.19, 8.57, 53.05], [3.86, 9.57, 51.42], [2.19, 8.57, 49.8], [3.86, 9.59, 46.56], [2.18, 8.59, 44.93], [3.86, 9.59, 43.3], [2.18, 8.59, 40.07], [3.86, 9.59, 38.44], [2.18, 8.59, 36.8], [3.87, 9.64, 33.55], [2.19, 8.62, 31.94], [3.87, 9.63, 30.31], [3.86, 5.59, 53.05], [5.54, 6.59, 51.42], [3.86, 5.59, 49.8], [5.54, 6.61, 46.56], [3.86, 5.61, 44.93], [5.54, 6.61, 43.3], [3.86, 5.61, 40.07], [5.54, 6.61, 38.44], [3.86, 5.61, 36.8], [5.53, 6.67, 33.59], [3.87, 5.66, 31.96], [5.55, 6.63, 30.32], [5.54, 8.57, 53.05], [0.51, 9.57, 51.42], [5.54, 8.57, 49.8], [0.51, 9.59, 46.56], [5.54, 8.59, 44.93], [0.51, 9.59, 43.3], [5.53, 8.59, 40.07], [0.51, 9.59, 38.44], [5.53, 8.59, 36.8], [0.52, 9.62, 33.57], [5.55, 8.62, 31.94], [0.52, 9.62, 30.3], [0.51, 11.55, 53.05], [2.19, 12.55, 51.42], [0.51, 11.55, 49.8], [2.18, 12.57, 46.56], [0.51, 11.57, 44.93], [2.18, 12.57, 43.3], [0.51, 11.57, 40.07], [2.18, 12.57, 38.44], [0.51, 11.57, 36.8], [2.2, 12.59, 33.56], [0.51, 11.6, 31.94], [2.19, 12.63, 30.33], [2.19, 14.53, 53.05], [3.86, 15.53, 51.42], [2.19, 14.53, 49.8], [3.86, 15.55, 46.56], [2.18, 14.55, 44.93], [3.86, 15.55, 43.3], [2.18, 14.55, 40.07], [3.86, 15.55, 38.44], [2.18, 14.55, 36.8], [3.9, 15.6, 33.58], [2.22, 14.6, 31.97], [3.89, 15.6, 30.31], [3.86, 11.55, 53.05], [5.54, 12.55, 51.42], [3.86, 11.55, 49.8], [5.54, 12.57, 46.56], [3.86, 11.57, 44.93], [5.54, 12.57, 43.3], [3.86, 11.57, 40.07], [5.54, 12.57, 38.44], [3.86, 11.57, 36.8], [5.55, 12.6, 33.57], [3.89, 11.61, 31.92], [5.56, 12.62, 30.3], [5.54, 14.53, 53.05], [0.51, 15.53, 51.42], [5.54, 14.53, 49.8], [0.51, 15.55, 46.56], [5.54, 14.55, 44.93], [0.51, 15.55, 43.3], [5.53, 14.55, 40.07], [0.51, 15.55, 38.44], [5.53, 14.55, 36.8], [0.53, 15.58, 33.6], [5.57, 14.59, 31.95], [0.56, 15.58, 30.36]], "relaxed_positions_A": [[3.13, 0.92, 7.43], [0.35, 5.81, 7.99], [4.96, 5.24, 8.37], [4.93, 7.51, 8.39], [2.76, 1.95, 8.59], [0.36, 7.99, 8.56], [2.53, 8.72, 8.81], [3.58, 3.39, 8.47], [3.18, 6.13, 9.4], [3.43, 1.19, 9.92], [5.62, 1.94, 9.45], [3.66, 7.71, 9.38], [1.22, 2.35, 9.06], [1.45, 4.76, 9.54], [5.94, 4.15, 9.92], [0.81, 6.86, 10.54], [4.19, 8.21, 10.82], [6.09, 1.83, 11.49], [1.71, 1.26, 11.63], [1.45, 3.86, 11.81], [0.59, 7.22, 12.09], [5.89, 4.04, 12.16], [3.84, 4.97, 12.26], [6.63, 8.68, 12.37], [3.36, 2.42, 12.71], [6.27, 6.15, 12.74], [4.2, 7.12, 12.83], [2.74, 3.92, 12.85], [1.94, 7.29, 13.04], [5.06, 0.92, 13.24], [0.65, 0.38, 13.44], [5.72, 2.97, 14.11], [2.37, 4.36, 14.36], [4.0, 6.96, 15.02], [1.71, 6.41, 15.23], [5.29, 0.04, 15.42], [6.09, 3.41, 15.62], [0.85, 0.22, 15.63], [2.91, 1.18, 15.72], [0.01, 4.91, 15.75], [6.7, 7.56, 16.25], [0.44, 2.36, 16.28], [2.5, 3.32, 16.37], [3.96, 0.13, 16.39], [4.77, 3.5, 16.58], [4.99, 6.06, 16.77], [2.7, 5.52, 16.98], [4.33, 8.11, 17.65], [4.33, 0.57, 17.9], [2.7, 3.16, 18.56], [4.99, 2.62, 18.77], [4.77, 5.18, 18.96], [3.96, 8.55, 19.16], [2.5, 5.36, 19.17], [0.44, 6.33, 19.26], [6.7, 1.12, 19.29], [0.01, 3.77, 19.79], [2.91, 7.5, 19.82], [0.85, 8.47, 19.91], [6.09, 5.27, 19.93], [5.29, 8.64, 20.12], [1.71, 2.27, 20.31], [4.0, 1.73, 20.52], [2.37, 4.32, 21.19], [5.72, 5.71, 21.43], [0.65, 8.31, 22.1], [5.06, 7.76, 22.31], [1.94, 1.39, 22.5], [2.76, 4.75, 22.7], [4.23, 1.54, 22.69], [6.3, 2.58, 22.66], [3.37, 6.26, 22.78], [3.24, 8.97, 23.14], [3.86, 3.7, 23.3], [5.9, 4.65, 23.39], [0.57, 1.5, 23.39], [1.47, 4.84, 23.74], [1.71, 7.42, 23.89], [6.1, 6.86, 24.05], [4.19, 0.46, 24.71], [0.74, 1.88, 24.95], [5.93, 4.56, 25.64], [1.45, 3.95, 25.98], [1.22, 6.41, 26.44], [3.65, 0.97, 26.15], [5.64, 6.76, 26.09], [3.45, 7.49, 25.55], [3.14, 2.54, 26.14], [3.5, 5.26, 27.0], [5.91, 8.92, 26.74], [0.36, 0.73, 26.91], [2.77, 6.73, 26.87], [4.92, 1.19, 27.14], [4.92, 3.44, 27.21], [0.34, 2.87, 27.5], [3.25, 7.74, 28.02], [6.48, 9.86, 7.43], [3.7, 14.74, 7.99], [1.61, 14.17, 8.37], [1.58, 16.45, 8.39], [6.11, 10.89, 8.59], [3.71, 16.93, 8.56], [5.88, 17.66, 8.81], [0.23, 12.32, 8.47], [6.53, 15.07, 9.4], [0.08, 10.12, 9.92], [2.27, 10.87, 9.45], [0.31, 16.64, 9.38], [4.58, 11.28, 9.06], [4.8, 13.7, 9.54], [2.59, 13.08, 9.92], [4.16, 15.8, 10.54], [0.84, 17.15, 10.82], [2.74, 10.77, 11.49], [5.07, 10.2, 11.63], [4.8, 12.8, 11.81], [3.94, 16.16, 12.09], [2.54, 12.97, 12.16], [0.49, 13.9, 12.26], [3.28, 17.62, 12.37], [0.01, 11.36, 12.71], [2.91, 15.09, 12.74], [0.85, 16.05, 12.83], [6.09, 12.86, 12.85], [5.29, 16.23, 13.04], [1.71, 9.86, 13.24], [4.0, 9.31, 13.44], [2.37, 11.91, 14.11], [5.72, 13.3, 14.36], [0.65, 15.89, 15.02], [5.06, 15.35, 15.23], [1.94, 8.98, 15.42], [2.74, 12.34, 15.62], [4.2, 9.15, 15.63], [6.27, 10.12, 15.72], [3.36, 13.85, 15.75], [3.34, 16.5, 16.25], [3.79, 11.29, 16.28], [5.86, 12.26, 16.37], [0.61, 9.07, 16.39], [1.41, 12.44, 16.58], [1.64, 15.0, 16.77], [6.06, 14.46, 16.98], [0.98, 17.05, 17.65], [0.98, 9.51, 17.9], [6.06, 12.1, 18.56], [1.64, 11.56, 18.77], [1.41, 14.12, 18.96], [0.61, 17.49, 19.16], [5.86, 14.3, 19.17], [3.79, 15.26, 19.26], [3.34, 10.05, 19.29], [3.36, 12.71, 19.79], [6.27, 16.44, 19.82], [4.2, 17.4, 19.91], [2.74, 14.21, 19.93], [1.94, 17.58, 20.12], [5.06, 11.21, 20.31], [0.65, 10.66, 20.52], [5.72, 13.26, 21.19], [2.37, 14.65, 21.43], [4.0, 17.24, 22.1], [1.71, 16.7, 22.31], [5.29, 10.33, 22.5], [6.12, 13.68, 22.7], [0.88, 10.47, 22.69], [2.95, 11.51, 22.68], [0.02, 15.19, 22.79], [6.59, 0.04, 23.14], [0.5, 12.64, 23.3], [2.55, 13.58, 23.38], [3.93, 10.43, 23.4], [4.82, 13.77, 23.72], [5.06, 16.35, 23.88], [2.74, 15.78, 24.05], [0.86, 9.42, 24.72], [4.13, 10.8, 24.96], [2.6, 13.46, 25.62], [4.81, 12.86, 25.95], [4.61, 15.25, 26.4], [0.34, 9.93, 26.17], [2.29, 15.66, 26.08], [0.1, 16.46, 25.59], [6.55, 11.5, 26.19], [0.32, 14.31, 27.07], [2.51, 17.82, 26.72], [3.76, 9.67, 26.94], [6.12, 15.69, 26.89], [1.63, 10.11, 27.16], [1.64, 12.39, 27.24], [3.75, 11.82, 27.52], [6.35, 16.77, 28.04], [0.54, 17.52, 53.03], [2.21, 0.64, 51.4], [0.53, 17.52, 49.78], [2.21, 0.67, 46.55], [0.53, 17.54, 44.91], [2.21, 0.67, 43.28], [0.53, 17.54, 40.05], [2.21, 0.67, 38.42], [0.53, 17.54, 36.79], [2.22, 0.69, 33.57], [0.54, 17.55, 31.96], [2.2, 0.69, 30.31], [2.21, 2.62, 53.03], [3.89, 3.62, 51.4], [2.21, 2.62, 49.78], [3.88, 3.64, 46.55], [2.21, 2.64, 44.91], [3.89, 3.64, 43.28], [2.21, 2.64, 40.05], [3.88, 3.64, 38.42], [2.21, 2.64, 36.79], [3.88, 3.67, 33.57], [2.21, 2.66, 31.95], [3.9, 3.66, 30.32], [3.89, 17.52, 53.03], [5.56, 0.64, 51.4], [3.89, 17.52, 49.78], [5.56, 0.67, 46.55], [3.89, 17.54, 44.91], [5.56, 0.67, 43.28], [3.88, 17.54, 40.05], [5.56, 0.67, 38.42], [3.88, 17.54, 36.79], [5.57, 0.68, 33.59], [3.9, 17.57, 31.94], [5.58, 0.7, 30.34], [5.56, 2.62, 53.03], [0.54, 3.62, 51.4], [5.56, 2.62, 49.78], [0.53, 3.64, 46.55], [5.56, 2.64, 44.91], [0.53, 3.64, 43.28], [5.56, 2.64, 40.05], [0.53, 3.64, 38.42], [5.56, 2.64, 36.79], [0.54, 3.65, 33.61], [5.58, 2.66, 31.97], [0.53, 3.7, 30.36], [0.54, 5.6, 53.03], [2.21, 6.6, 51.4], [0.53, 5.6, 49.78], [2.21, 6.62, 46.55], [0.53, 5.62, 44.91], [2.21, 6.62, 43.28], [0.53, 5.62, 40.05], [2.21, 6.62, 38.42], [0.53, 5.62, 36.79], [2.21, 6.66, 33.59], [0.52, 5.64, 32.0], [2.16, 6.62, 30.34], [2.21, 8.58, 53.03], [3.89, 9.58, 51.4], [2.21, 8.58, 49.78], [3.88, 9.6, 46.55], [2.21, 8.6, 44.91], [3.89, 9.6, 43.28], [2.21, 8.6, 40.05], [3.88, 9.6, 38.42], [2.21, 8.6, 36.79], [3.88, 9.63, 33.55], [2.19, 8.62, 31.93], [3.88, 9.63, 30.31], [3.89, 5.6, 53.03], [5.56, 6.6, 51.4], [3.89, 5.6, 49.78], [5.56, 6.62, 46.55], [3.89, 5.62, 44.91], [5.56, 6.62, 43.28], [3.88, 5.62, 40.05], [5.56, 6.62, 38.42], [3.88, 5.62, 36.79], [5.53, 6.66, 33.58], [3.87, 5.65, 31.95], [5.56, 6.63, 30.32], [5.56, 8.58, 53.03], [0.54, 9.58, 51.4], [5.56, 8.58, 49.78], [0.53, 9.6, 46.55], [5.56, 8.6, 44.91], [0.53, 9.6, 43.28], [5.56, 8.6, 40.05], [0.53, 9.6, 38.42], [5.56, 8.6, 36.79], [0.52, 9.62, 33.56], [5.55, 8.62, 31.93], [0.52, 9.61, 30.3], [0.54, 11.56, 53.03], [2.21, 12.56, 51.4], [0.53, 11.56, 49.78], [2.21, 12.58, 46.55], [0.53, 11.58, 44.91], [2.21, 12.58, 43.28], [0.53, 11.58, 40.05], [2.21, 12.58, 38.42], [0.53, 11.58, 36.79], [2.21, 12.58, 33.57], [0.52, 11.59, 31.94], [2.19, 12.63, 30.33], [2.21, 14.54, 53.03], [3.89, 15.54, 51.4], [2.21, 14.54, 49.78], [3.88, 15.56, 46.55], [2.21, 14.56, 44.91], [3.89, 15.56, 43.28], [2.21, 14.56, 40.05], [3.88, 15.56, 38.42], [2.21, 14.56, 36.79], [3.91, 15.59, 33.58], [2.22, 14.59, 31.98], [3.9, 15.59, 30.32], [3.89, 11.56, 53.03], [5.56, 12.56, 51.4], [3.89, 11.56, 49.78], [5.56, 12.58, 46.55], [3.89, 11.58, 44.91], [5.56, 12.58, 43.28], [3.88, 11.58, 40.05], [5.56, 12.58, 38.42], [3.88, 11.58, 36.79], [5.56, 12.6, 33.57], [3.89, 11.61, 31.92], [5.57, 12.61, 30.3], [5.56, 14.54, 53.03], [0.54, 15.54, 51.4], [5.56, 14.54, 49.78], [0.53, 15.56, 46.55], [5.56, 14.56, 44.91], [0.53, 15.56, 43.28], [5.56, 14.56, 40.05], [0.53, 15.56, 38.42], [5.56, 14.56, 36.79], [0.54, 15.58, 33.6], [5.58, 14.58, 31.95], [0.57, 15.57, 30.35]], "largest_force_eV_per_A": 0.052}, "notes_on_the_results": {"warnings": ["The joined cell has rearranged, moving an atom of O in Y₂SiO₅ by 1.2 Å, and another search could end elsewhere."]}, "run_times": ["structure search with the learned potential PET-MAD and D3 (336 atoms): 1,294 s on 16 vCPUs (AMD EPYC).", "r²SCAN+rVV10 potentials and edges of a bulk crystal in our DFT code, 2 runs (6 to 32 atoms): 5 to 22 s each on 16 vCPUs (AMD EPYC, Intel Xeon).", "HSE06 band edges of a bulk crystal in our DFT code (32 atoms): 7 s on 60 vCPUs (AMD EPYC).", "HSE06 band edges of a bulk crystal in our DFT code (6 atoms): 9 s on 16 vCPUs (AMD EPYC).", "r²SCAN+rVV10 relaxation of a slab in our DFT code (336 atoms): 1,890 s on 60 vCPUs (AMD EPYC).", "r²SCAN+rVV10 single point of a slab in our DFT code (336 atoms): 2,568 s on 60 vCPUs (Intel Xeon).", "r²SCAN+rVV10 relaxation of a slab in our DFT code, 2 runs (144 to 192 atoms): 376 to 471 s each on 16 vCPUs (AMD EPYC).", "r²SCAN+rVV10 single point of a slab in our DFT code, 2 runs (144 to 192 atoms): 184 to 306 s each on 16 vCPUs (AMD EPYC, Intel Xeon)."]}